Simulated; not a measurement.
{"formula": "Ag2WTe4O12", "space_group": "C2/c", "property": "band gap", "method": {"name": "HSE06, without phonons or spin–orbit coupling, but for the values that name the coupling", "program": "dft", "known_error": "In our tests on 25 oxides of early transition metals to which it gave 2 to 4 eV, HSE06 missed the measured gap, mostly an edge of absorption, by 0.4 eV on average, and was usually too wide."}, "notes": ["HSE06's band edges were sought on its k-mesh, at points where the ground state's bands lie at or near their edges, and where its own levels pointed to a narrower gap. So a place that symmetry doesn't fix is usually taken from those bands, and is only rough.", "The change that spin–orbit coupling makes to the gap is from HSE06 made self-consistent with it.", "HSE06's band edges weren't searched for again with the coupling, so its gap with that may really be narrower.", "Coordinates of k are in the reciprocal axes of the conventional cell."], "caution": "The crystal's structure or ground state is in some doubt; see the notes after the results.", "structure": {"cell": {"a": 17.688, "b": 5.711, "c": 11.513, "beta": 104.84}, "sites": [["Ag", "8f", 0.2146, 0.2268, 0.2681], ["W", "4e", 0, 0.338, 0.25], ["Te", "8f", 0.0919, 0.2131, 0.5962], ["Te", "8f", 0.1554, 0.3257, 0.9329], ["O", "8f", 0.0114, 0.3768, 0.6354], ["O", "8f", 0.0219, 0.1417, 0.1447], ["O", "8f", 0.108, 0.4, 0.3346], ["O", "8f", 0.1557, 0.1551, 0.7513], ["O", "8f", 0.1559, 0.4882, 0.5822], ["O", "8f", 0.2457, 0.0685, 0.0727]], "relaxed_in": "r²SCAN", "starting_structure": "a guess, made by putting other elements into another crystal's structure, and relaxing or resizing it with learned potentials"}, "values": {"band_gap_eV": 3.87, "gap_type": "indirect, but nearly direct", "valence_top_at": "near k = (0, 0.55, 0)", "conduction_bottom_at": "near k = (0, 0.4, 0)", "least_direct_gap_eV": 3.9, "least_direct_gap_at": "near k = (0.05, 0.49, −0.16)", "band_gap_with_spin_orbit_eV": 3.79, "least_direct_gap_with_spin_orbit_eV": 3.81}, "ground_state": {"method": "r²SCAN", "program": "dft", "energy_above_hull_meV_per_atom": 0, "band_gap_eV": 2.87, "band_gap_with_spin_orbit_eV": 2.74, "magnetic_order": "none"}, "notes_on_the_results": {"notes": ["At their nearest, the two edges' k-points lie 0.16 Å⁻¹ apart.", "The remaining notes are on the crystal's structure and ground state.", "The ground state's band edges weren't searched for again with spin–orbit coupling, so its gap with that may be too wide."]}, "run_times": {"this_property": ["HSE06 single point with band energies (38 atoms, 25 k-points, bands at 10 k-points): 72 s on 32 vCPUs (Intel Xeon).", "HSE06 single point with band energies (38 atoms, 9 k-points, bands at 4 k-points): 53 s on 16 vCPUs (Intel Xeon).", "HSE06+SOC single point with band energies (38 atoms, 9 k-points, bands at 4 k-points): 5.3 min on 32 vCPUs (Intel Xeon).", "Together these used 3.7 vCPU-hours."]}}